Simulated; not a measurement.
{"material": "Pnnm NiSb₂(110) on P-4m2 Si₃Ge(112) [diamond structure (110)]", "family": "metals on semiconductors and insulators", "design": {"substrate": "Si3Ge", "film": "NiSb2", "fit": 1}, "method": "One abrupt interface between two stoichiometric slabs in vacuum, at 0 K, with the film strained to the substrate. Indices are on the axes of each space group's standard setting. Each crystal was relaxed beforehand in r²SCAN+rVV10 in VASP. The learned potential PET-MAD ranked its faces and endings, and with D3 chose the arrangement, and but for magnetic metals and some other magnets set the film's thinning and inner displacements and each slab's far face, which DFT holds as they are. r²SCAN+rVV10 in our DFT code (PAW, 480 eV, dipole correction) relaxed up to 6 Å on each side of the interface, and the same atoms of each slab alone, for up to three pairs of endings. The values are those of the pair with the highest work of separation less the cost of its two cuts, which is the potential's less what the bare slabs gain in DFT. Band edges are those of the unstrained bulk crystals in HSE06, plus any spin–orbit shift from r²SCAN in VASP, lined up by the atoms' potentials in each slab's middle, and followed to the interface along any field there.", "check_against_measurements": {"summary": "The barriers were compared with published measurements on 249 pairs, whatever face was measured and with a pair's two barriers related by its measured gap, and were 0.45 eV off for electrons and 0.53 for holes (root mean square), with the largest misses on wide gaps. Their differences between two substrates under one metal beat predicting none, though for electrons only narrowly without the gaps of over 5 eV, but those between two metals on one substrate didn't: they were 0.44 eV off against 0.38, though 70% of those measured at 0.2 eV or more had the right sign. The works were compared with those of 62 pairs, mostly from liquid drops on ceramics or glass and then raised by 28% (the median by which the solid metals' calculated surface energies exceed their liquids' measured surface tensions), and were 0.76 J/m² too high on average, most of all on nitrides, SiC and diamond, and their differences were worse than predicting none (1.04 against 0.54 J/m²). The dipole is unchecked. Where two metals' barriers were calculated to differ by 0.65 eV or more, the measured difference was typically a third of that, so a ranking of metals is the calculation's, and may not hold in real contacts. The 25 electron barriers that were calculated at 0.6 eV or less, with 1.5 eV or more for holes, were 0.5 eV too low on average. About a fifth of the library was added after this comparison: most of its magnets, ordered alloys and semimetals, every crystal of over 24 atoms, and those with Pr, Nd or a noble gas. Eleven electron barriers with those metals, seven of them Cr's, were then 0.77 eV off, or 0.43 without Cr on BN, which was 2.2 eV too low. Three more were stopped unfinished.", "properties": {"electron barrier": {"bar": "missed, with an error in a change of substrate of 0.63 eV, against a bar of 0.40 and 1.31 for predicting no change", "least_change_taken_as_resolved": "0.65 eV"}, "hole barrier": {"bar": "missed, with an error in a change of substrate of 0.80 eV, against a bar of 0.40 and 1.71 for predicting no change", "least_change_taken_as_resolved": "0.8 eV"}}, "failed": {"a barrier's change between two metals on one substrate": "an error of 0.44 eV, against a bar of 0.40 and 0.38 for predicting no change", "work of separation": "an error in a change of 1.04 J/m², against a bar of 0.45 and 0.54 for predicting no change"}}, "known_limit": "Against measurements of liquid metals on crystals with a gap, this method's works of separation did worse than predicting no change. They are those of ideal, clean faces, and can be many times the measured ones, above all on diamond, SiC and nitrides.", "warnings": ["Si₃Ge is a small ordered cell, which stands for a crystal whose mixed atoms are usually disordered. Its gap and band edges may differ from a random one's by a few tenths of an eV.", "Nothing tests how far the two crystals would react in time, or whether this interface could be grown. Other faces, endings or oxygen contents can give very different values."], "caution": "Some of these results are doubtful; see the notes after them.", "substrate": {"formula": "Si3Ge", "space_group": "P-4m2", "lattice_lengths_A": [3.868, 3.868, 5.496], "face": "(112)", "cells_in_the_ending": 1, "outer_planes_before_relaxing": "Si₃Ge, Si₃Ge at 2.0 Å", "on_the_relaxed_bare_face": "each element's outermost atom lies at a depth of 0.0 Å for Ge and 0.3 Å for Si", "hse06_gap_eV": 0.82, "r2scan_rvv10_gap_without_spin_orbit_coupling_eV": 0.47, "spin_orbit_coupling_included": true, "bare_ionisation_energy_eV": 5.25, "bare_electron_affinity_eV": 4.43}, "film": {"formula": "NiSb2", "space_group": "Pnnm", "lattice_lengths_A": [5.172, 6.294, 3.848], "face": "(110)", "cells_in_the_ending": 1, "outer_planes_before_relaxing": "Sb, Ni₂ at 0.6 Å, Sb at 1.1 Å, Sb at 2.2 Å", "on_the_relaxed_bare_face": "each element's outermost atom lies at a depth of 0.0 Å for Sb and 0.6 Å for Ni", "note": "The lattice lengths are the unstrained crystal's, and the bare levels the strained film's.", "bare_work_function_eV": 4.7}, "fit": "4 cells of NiSb₂(110) on 3 of Si₃Ge(112), with [001] along [11-1], in 127.3 Å² and 228 atoms; the film is strained by +0.8% and +0.7% in the plane and −0.4% along its normal", "values": {"electron_barrier_eV": 0.52, "hole_barrier_eV": 0.31, "work_of_separation_J_per_m2": 1.93, "shortest_distance_across_A": 2.31, "interface_dipole_eV": -0.24}, "standard_errors": {}, "definitions": {"electron_barrier_eV": "The substrate's conduction edge less the Fermi level.", "hole_barrier_eV": "The Fermi level less the substrate's valence edge.", "work_of_separation_J_per_m2": "The energy to part the interface into two relaxed slabs, with the film still strained.", "shortest_distance_across_A": "The shortest distance between an atom of the substrate and one of the film.", "interface_dipole_eV": "How far joining raises the film's levels against the substrate's, from where a common vacuum level puts them."}, "search": ["the learned potential PET-MAD, with D3's dispersion, relaxed 48 placings of 3 pairs of endings, and has a work of separation of 2.03 J/m² for this one", "Si₃Ge ends, before relaxing and in one cell of its face, in Si₃Ge, Si₃Ge at 2.0 Å", "NiSb₂ ends, before relaxing and in one cell of its face, in Sb, Ni₂ at 0.6 Å, Sb at 1.1 Å, Sb at 2.2 Å", "Si₃Ge's indices are on its ordered cell's axes, and its (112) is the (110) face of its parent diamond structure", "the far face of Si₃Ge, away from the interface, is capped with hydrogen, which the count of atoms includes"], "other_endings": ["in the same DFT with NiSb₂ ending in Sb, Sb at 1.1 Å, Ni₂ at 1.7 Å, Sb at 2.2 Å, which ranks 0.19 J/m² behind: electron barrier 0.47 eV, hole barrier 0.36 eV, dipole −0.31 eV and work of separation 1.69 J/m², with a bare work function of 4.58 eV for NiSb₂ and Ni–Si nearest across (its joined cell's furthest atom, of Sb, moved 1.40 Å; less sure, for states deep in a bare slab's gap and a rearranged joined cell)", "in the same DFT with NiSb₂ ending in Sb, Sb at 0.6 Å, Sb at 1.8 Å, Ni₂ at 2.3 Å, which ranks 0.35 J/m² behind: electron barrier 0.44 eV, hole barrier 0.38 eV, dipole −0.22 eV and work of separation 1.53 J/m², with a bare work function of 4.65 eV for NiSb₂ and Sb–Si nearest across (its joined cell's furthest atom, of Sb, moved 1.38 Å; less sure, for states deep in a bare slab's gap and a rearranged joined cell)"], "bonding": "shortest distance across 2.31 Å (Ni–Si, the film's atom first); contacts within 1.17 times their covalent radii and 0.7 Å of both atoms' shortest: Ni–Si 6.3 per nm² at 2.31–2.72 Å, Ni–Ge 2.4 per nm² at 2.41–2.59 Å, Sb–Si 3.9 per nm² at 2.52–2.81 Å, Sb–Ge 0.8 per nm² at 2.65 Å", "structure": {"cell_A": [[0.0, 7.754, 0.0], [-16.411, 0.0, 0.0], [0.0, 0.0, 48.0]], "symbols": "Si Ge Si Si Si Ge Si Si Si Ge Si Si Si Ge Si Si Si Ge Si Si Si Ge Si Si Si Ge Si Si Si Ge Si Si Si Ge Si Si Si Ge Si Si Si Ge Si Si Si Ge Si Si H H H H Si Ge Si Si Si Ge Si Si Si Ge Si Si Si Ge Si Si Si Ge Si Si Si Ge Si Si Si Ge Si Si Si Ge Si Si Si Ge Si Si Si Ge Si Si Si Ge Si Si Si Ge Si Si H H H H Si Ge Si Si Si Ge Si Si Si Ge Si Si Si Ge Si Si Si Ge Si Si Si Ge Si Si Si Ge Si Si Si Ge Si Si Si Ge Si Si Si Ge Si Si Si Ge Si Si Si Ge Si Si H H H H Sb Sb Sb Ni Ni Sb Sb Sb Sb Ni Ni Sb Sb Sb Sb Ni Ni Sb Sb Sb Sb Ni Ni Sb Sb Sb Sb Ni Ni Sb Sb Sb Sb Ni Ni Sb Sb Sb Sb Ni Ni Sb Sb Sb Sb Ni Ni Sb Sb Sb Sb Ni Ni Sb Sb Sb Sb Ni Ni Sb Sb Sb Sb Ni Ni Sb Sb Sb Sb Ni Ni Sb", "substrate_atoms": 156, "positions_from_the_learned_potential_A": [[-9.53, 3.8, 7.84], [-8.22, 5.78, 7.85], [-8.22, 1.87, 7.87], [-9.59, 7.72, 7.87], [-6.83, 1.85, 9.76], [-10.94, 3.82, 9.77], [-10.94, 7.69, 9.79], [-6.84, 5.77, 9.79], [-9.57, 7.66, 11.69], [-8.21, 1.87, 11.71], [-8.2, 5.75, 11.71], [-9.57, 3.84, 11.73], [-6.84, 5.72, 13.63], [-10.94, 7.68, 13.65], [-10.94, 3.8, 13.65], [-6.84, 1.89, 13.67], [-9.57, 3.79, 15.57], [-8.21, 5.75, 15.59], [-8.21, 1.88, 15.59], [-9.57, 7.71, 15.6], [-6.84, 1.86, 17.5], [-10.94, 3.82, 17.52], [-10.94, 7.7, 17.52], [-6.84, 5.78, 17.54], [-9.57, 7.69, 19.44], [-8.21, 1.89, 19.46], [-8.21, 5.77, 19.46], [-9.57, 3.85, 19.48], [-6.84, 5.76, 21.38], [-10.94, 7.72, 21.4], [-10.94, 3.84, 21.4], [-6.84, 1.92, 21.42], [-9.57, 3.83, 23.32], [-8.21, 5.79, 23.34], [-8.21, 1.91, 23.34], [-9.57, 7.75, 23.36], [-6.85, 1.9, 25.22], [-10.93, 3.82, 25.32], [-10.94, 7.71, 25.3], [-6.85, 5.82, 25.27], [-9.58, 7.65, 27.24], [-8.21, 1.86, 27.17], [-8.24, 5.74, 27.13], [-9.57, 3.81, 27.31], [-6.64, 5.76, 28.84], [-10.84, 7.51, 29.29], [-10.84, 3.65, 29.32], [-6.56, 1.92, 28.91], [-10.41, 3.8, 6.63], [-7.32, 5.8, 6.61], [-7.36, 1.84, 6.64], [-10.46, 7.72, 6.66], [-4.06, 3.8, 7.84], [-2.75, 5.78, 7.85], [-2.75, 1.87, 7.87], [-4.12, 7.72, 7.87], [-1.36, 1.85, 9.76], [-5.46, 3.82, 9.77], [-5.47, 7.69, 9.79], [-1.37, 5.77, 9.79], [-4.1, 7.66, 11.69], [-2.74, 1.87, 11.71], [-2.73, 5.75, 11.71], [-4.1, 3.84, 11.73], [-1.37, 5.72, 13.63], [-5.47, 7.68, 13.65], [-5.47, 3.8, 13.65], [-1.37, 1.89, 13.67], [-4.1, 3.79, 15.57], [-2.74, 5.75, 15.59], [-2.74, 1.88, 15.59], [-4.1, 7.71, 15.6], [-1.37, 1.86, 17.5], [-5.47, 3.82, 17.52], [-5.47, 7.7, 17.52], [-1.37, 5.78, 17.54], [-4.1, 7.69, 19.44], [-2.74, 1.89, 19.46], [-2.74, 5.77, 19.46], [-4.1, 3.85, 19.48], [-1.37, 5.76, 21.38], [-5.47, 7.72, 21.4], [-5.47, 3.84, 21.4], [-1.37, 1.92, 21.42], [-4.1, 3.83, 23.32], [-2.74, 5.79, 23.34], [-2.74, 1.91, 23.34], [-4.1, 7.75, 23.36], [-1.34, 1.88, 25.24], [-5.5, 3.87, 25.26], [-5.5, 7.74, 25.25], [-1.34, 5.81, 25.29], [-4.12, 0.02, 27.14], [-2.83, 2.01, 27.11], [-2.8, 5.89, 27.12], [-4.12, 3.97, 27.21], [-1.59, 5.93, 29.09], [-5.25, 7.67, 29.22], [-5.31, 3.88, 29.2], [-1.56, 2.1, 29.09], [-4.94, 3.8, 6.63], [-1.85, 5.8, 6.61], [-1.89, 1.84, 6.64], [-4.99, 7.72, 6.66], [-15.0, 3.8, 7.84], [-13.69, 5.78, 7.85], [-13.69, 1.87, 7.87], [-15.06, 7.72, 7.87], [-12.3, 1.85, 9.76], [-16.41, 3.82, 9.77], [-0.0, 7.69, 9.79], [-12.31, 5.77, 9.79], [-15.04, 7.66, 11.69], [-13.68, 1.87, 11.71], [-13.67, 5.75, 11.71], [-15.05, 3.84, 11.73], [-12.31, 5.72, 13.63], [0.0, 7.68, 13.65], [0.0, 3.8, 13.65], [-12.31, 1.89, 13.67], [-15.04, 3.79, 15.57], [-13.68, 5.75, 15.59], [-13.68, 1.88, 15.59], [-15.04, 7.71, 15.6], [-12.31, 1.86, 17.5], [0.0, 3.82, 17.52], [0.0, 7.7, 17.52], [-12.31, 5.78, 17.54], [-15.04, 7.69, 19.44], [-13.68, 1.89, 19.46], [-13.68, 5.77, 19.46], [-15.04, 3.85, 19.48], [-12.31, 5.76, 21.38], [0.0, 7.72, 21.4], [0.0, 3.84, 21.4], [-12.31, 1.92, 21.42], [-15.04, 3.83, 23.32], [-13.68, 5.79, 23.34], [-13.68, 1.91, 23.34], [-15.04, 7.75, 23.36], [-12.32, 1.87, 25.29], [-16.38, 3.83, 25.29], [-16.38, 7.72, 25.28], [-12.31, 5.79, 25.34], [-14.97, 7.65, 27.18], [-13.62, 1.85, 27.32], [-13.62, 5.72, 27.32], [-15.0, 3.82, 27.26], [-12.33, 5.55, 29.31], [-0.23, 0.14, 28.84], [-0.24, 4.02, 28.9], [-12.3, 1.74, 29.34], [-15.88, 3.8, 6.63], [-12.79, 5.8, 6.61], [-12.83, 1.84, 6.64], [-15.93, 7.72, 6.66], [-6.62, 7.21, 41.39], [-3.72, 7.22, 40.79], [-1.07, 1.4, 39.88], [-7.71, 7.22, 39.14], [-3.57, 1.41, 39.1], [-6.09, 1.41, 38.76], [-3.33, 7.22, 37.53], [-8.75, 7.22, 36.89], [-6.04, 1.41, 35.77], [-4.42, 7.21, 35.15], [-8.52, 1.42, 35.24], [-2.83, 1.39, 34.52], [-8.28, 7.24, 33.6], [-5.49, 7.12, 32.83], [-2.78, 1.19, 31.49], [-1.07, 6.99, 31.13], [-5.3, 1.3, 31.17], [-7.94, 1.52, 30.96], [-14.83, 7.21, 41.39], [-11.93, 7.22, 40.79], [-9.27, 1.4, 39.88], [-15.91, 7.22, 39.14], [-11.78, 1.41, 39.1], [-14.3, 1.41, 38.76], [-11.54, 7.22, 37.53], [-0.55, 7.22, 36.89], [-14.24, 1.41, 35.77], [-12.64, 7.23, 35.26], [-0.35, 1.4, 35.21], [-11.03, 1.42, 34.8], [-0.11, 7.22, 33.56], [-13.65, 7.27, 32.95], [-10.98, 1.52, 31.97], [-9.5, 7.34, 31.33], [-13.34, 1.48, 31.38], [-15.72, 1.26, 31.04], [-6.62, 3.33, 41.39], [-3.72, 3.35, 40.79], [-1.07, 5.28, 39.88], [-7.71, 3.34, 39.14], [-3.57, 5.28, 39.1], [-6.09, 5.28, 38.76], [-3.33, 3.35, 37.53], [-8.75, 3.35, 36.89], [-6.04, 5.28, 35.77], [-4.43, 3.33, 35.14], [-8.53, 5.29, 35.24], [-2.83, 5.26, 34.53], [-8.28, 3.36, 33.59], [-5.49, 3.25, 32.81], [-2.79, 5.06, 31.49], [-1.05, 3.12, 31.12], [-5.29, 5.17, 31.14], [-7.94, 5.39, 30.95], [-14.83, 3.33, 41.39], [-11.93, 3.35, 40.79], [-9.27, 5.28, 39.88], [-15.91, 3.34, 39.14], [-11.78, 5.28, 39.1], [-14.3, 5.28, 38.76], [-11.54, 3.35, 37.53], [-0.55, 3.35, 36.89], [-14.24, 5.28, 35.77], [-12.64, 3.36, 35.26], [-0.35, 5.28, 35.21], [-11.03, 5.3, 34.79], [-0.1, 3.34, 33.55], [-13.66, 3.4, 32.96], [-10.99, 5.41, 31.96], [-9.53, 3.48, 31.29], [-13.35, 5.35, 31.37], [-15.72, 5.14, 31.02]], "relaxed_positions_A": [[-9.53, 3.8, 7.84], [-8.22, 5.78, 7.85], [-8.22, 1.87, 7.87], [-9.59, 7.72, 7.87], [-6.83, 1.85, 9.76], [-10.94, 3.82, 9.77], [-10.94, 7.69, 9.79], [-6.84, 5.77, 9.79], [-9.57, 7.66, 11.69], [-8.21, 1.87, 11.71], [-8.2, 5.75, 11.71], [-9.57, 3.84, 11.73], [-6.84, 5.72, 13.63], [-10.94, 7.68, 13.65], [-10.94, 3.8, 13.65], [-6.84, 1.89, 13.67], [-9.57, 3.79, 15.57], [-8.21, 5.75, 15.59], [-8.21, 1.88, 15.59], [-9.57, 7.71, 15.6], [-6.84, 1.86, 17.5], [-10.94, 3.82, 17.52], [-10.94, 7.7, 17.52], [-6.84, 5.78, 17.54], [-9.57, 7.69, 19.44], [-8.21, 1.89, 19.46], [-8.21, 5.77, 19.46], [-9.57, 3.85, 19.48], [-6.84, 5.76, 21.38], [-10.94, 7.72, 21.4], [-10.94, 3.84, 21.4], [-6.84, 1.92, 21.42], [-9.57, 3.83, 23.32], [-8.21, 5.79, 23.34], [-8.21, 1.91, 23.34], [-9.57, 7.75, 23.36], [-6.85, 1.91, 25.23], [-10.94, 3.82, 25.31], [-10.96, 7.72, 25.3], [-6.85, 5.82, 25.25], [-9.61, 7.68, 27.25], [-8.21, 1.87, 27.17], [-8.29, 5.77, 27.07], [-9.59, 3.82, 27.31], [-6.73, 5.81, 28.77], [-10.86, 7.54, 29.31], [-10.83, 3.68, 29.34], [-6.53, 1.95, 28.9], [-10.41, 3.8, 6.63], [-7.32, 5.8, 6.61], [-7.36, 1.84, 6.64], [-10.46, 7.72, 6.66], [-4.06, 3.8, 7.84], [-2.75, 5.78, 7.85], [-2.75, 1.87, 7.87], [-4.12, 7.72, 7.87], [-1.36, 1.85, 9.76], [-5.46, 3.82, 9.77], [-5.47, 7.69, 9.79], [-1.37, 5.77, 9.79], [-4.1, 7.66, 11.69], [-2.74, 1.87, 11.71], [-2.73, 5.75, 11.71], [-4.1, 3.84, 11.73], [-1.37, 5.72, 13.63], [-5.47, 7.68, 13.65], [-5.47, 3.8, 13.65], [-1.37, 1.89, 13.67], [-4.1, 3.79, 15.57], [-2.74, 5.75, 15.59], [-2.74, 1.88, 15.59], [-4.1, 7.71, 15.6], [-1.37, 1.86, 17.5], [-5.47, 3.82, 17.52], [-5.47, 7.7, 17.52], [-1.37, 5.78, 17.54], [-4.1, 7.69, 19.44], [-2.74, 1.89, 19.46], [-2.74, 5.77, 19.46], [-4.1, 3.85, 19.48], [-1.37, 5.76, 21.38], [-5.47, 7.72, 21.4], [-5.47, 3.84, 21.4], [-1.37, 1.92, 21.42], [-4.1, 3.83, 23.32], [-2.74, 5.79, 23.34], [-2.74, 1.91, 23.34], [-4.1, 7.75, 23.36], [-1.34, 1.89, 25.26], [-5.5, 3.87, 25.26], [-5.51, 7.75, 25.25], [-1.33, 5.81, 25.29], [-4.14, 0.05, 27.15], [-2.84, 2.04, 27.11], [-2.81, 5.91, 27.1], [-4.14, 4.0, 27.21], [-1.61, 5.93, 29.1], [-5.27, 7.66, 29.23], [-5.35, 3.97, 29.21], [-1.58, 2.09, 29.11], [-4.94, 3.8, 6.63], [-1.85, 5.8, 6.61], [-1.89, 1.84, 6.64], [-4.99, 7.72, 6.66], [-15.0, 3.8, 7.84], [-13.69, 5.78, 7.85], [-13.69, 1.87, 7.87], [-15.06, 7.72, 7.87], [-12.3, 1.85, 9.76], [-16.41, 3.82, 9.77], [-0.0, 7.69, 9.79], [-12.31, 5.77, 9.79], [-15.04, 7.66, 11.69], [-13.68, 1.87, 11.71], [-13.67, 5.75, 11.71], [-15.05, 3.84, 11.73], [-12.31, 5.72, 13.63], [0.0, 7.68, 13.65], [0.0, 3.8, 13.65], [-12.31, 1.89, 13.67], [-15.04, 3.79, 15.57], [-13.68, 5.75, 15.59], [-13.68, 1.88, 15.59], [-15.04, 7.71, 15.6], [-12.31, 1.86, 17.5], [0.0, 3.82, 17.52], [0.0, 7.7, 17.52], [-12.31, 5.78, 17.54], [-15.04, 7.69, 19.44], [-13.68, 1.89, 19.46], [-13.68, 5.77, 19.46], [-15.04, 3.85, 19.48], [-12.31, 5.76, 21.38], [0.0, 7.72, 21.4], [0.0, 3.84, 21.4], [-12.31, 1.92, 21.42], [-15.04, 3.83, 23.32], [-13.68, 5.79, 23.34], [-13.68, 1.91, 23.34], [-15.04, 7.75, 23.36], [-12.34, 1.88, 25.3], [-16.37, 3.84, 25.29], [-16.37, 7.72, 25.29], [-12.31, 5.78, 25.34], [-14.97, 7.65, 27.2], [-13.62, 1.86, 27.34], [-13.61, 5.72, 27.33], [-15.01, 3.82, 27.26], [-12.32, 5.58, 29.34], [-0.25, 0.14, 28.87], [-0.26, 4.03, 28.92], [-12.29, 1.78, 29.36], [-15.88, 3.8, 6.63], [-12.79, 5.8, 6.61], [-12.83, 1.84, 6.64], [-15.93, 7.72, 6.66], [-6.58, 7.18, 41.41], [-3.68, 7.2, 40.81], [-1.03, 1.38, 39.91], [-7.67, 7.2, 39.16], [-3.53, 1.38, 39.12], [-6.05, 1.38, 38.78], [-3.29, 7.2, 37.55], [-8.71, 7.2, 36.92], [-5.99, 1.38, 35.79], [-4.38, 7.19, 35.17], [-8.48, 1.39, 35.27], [-2.78, 1.37, 34.56], [-8.27, 7.21, 33.63], [-5.49, 7.1, 32.89], [-2.77, 1.18, 31.49], [-1.03, 6.99, 31.16], [-5.32, 1.25, 31.24], [-7.93, 1.49, 30.97], [-14.78, 7.18, 41.41], [-11.89, 7.2, 40.81], [-9.23, 1.38, 39.91], [-15.87, 7.2, 39.16], [-11.74, 1.38, 39.12], [-14.26, 1.38, 38.78], [-11.5, 7.2, 37.55], [-0.51, 7.2, 36.92], [-14.2, 1.38, 35.79], [-12.6, 7.21, 35.29], [-0.31, 1.38, 35.23], [-10.99, 1.4, 34.84], [-0.07, 7.19, 33.58], [-13.62, 7.27, 33.0], [-10.96, 1.53, 32.0], [-9.49, 7.34, 31.36], [-13.32, 1.47, 31.4], [-15.7, 1.25, 31.07], [-6.58, 3.31, 41.41], [-3.68, 3.32, 40.81], [-1.03, 5.26, 39.91], [-7.67, 3.32, 39.16], [-3.53, 5.26, 39.12], [-6.05, 5.26, 38.78], [-3.29, 3.32, 37.55], [-8.71, 3.32, 36.92], [-5.99, 5.26, 35.79], [-4.38, 3.31, 35.16], [-8.48, 5.26, 35.27], [-2.77, 5.25, 34.57], [-8.26, 3.33, 33.62], [-5.47, 3.22, 32.86], [-2.76, 5.05, 31.5], [-1.02, 3.12, 31.14], [-5.27, 5.16, 31.23], [-7.9, 5.36, 30.96], [-14.78, 3.31, 41.41], [-11.89, 3.32, 40.81], [-9.23, 5.26, 39.91], [-15.87, 3.32, 39.16], [-11.74, 5.26, 39.12], [-14.26, 5.26, 38.78], [-11.5, 3.32, 37.55], [-0.51, 3.32, 36.92], [-14.2, 5.26, 35.79], [-12.6, 3.33, 35.29], [-0.3, 5.25, 35.23], [-10.99, 5.27, 34.83], [-0.07, 3.31, 33.58], [-13.63, 3.4, 33.0], [-10.96, 5.41, 32.0], [-9.51, 3.47, 31.32], [-13.32, 5.34, 31.41], [-15.69, 5.13, 31.05]], "largest_force_eV_per_A": 0.036}, "notes_on_the_results": {"warnings": ["Alone, the slab of Si₃Ge has states deep in its gap, as a face that isn't fully reconstructed does. Its bare levels, the dipole and the work may therefore be far from a real surface's, and so may the line-up where the crystals hardly bond."]}, "run_times": ["structure search with the learned potential PET-MAD and D3 (228 atoms): 447 s on 16 vCPUs (Intel Xeon).", "r²SCAN+rVV10 potentials and edges of a bulk crystal in our DFT code (4 atoms): 4 s on 16 vCPUs (AMD EPYC).", "HSE06 band edges of a bulk crystal in our DFT code (4 atoms): 7 s on 16 vCPUs (AMD EPYC).", "r²SCAN+rVV10 relaxation of a slab in our DFT code, 7 runs (72 to 228 atoms): 65 to 719 s each on 16 vCPUs (AMD EPYC).", "r²SCAN+rVV10 single point of a slab in our DFT code, 7 runs (72 to 228 atoms): 72 to 434 s each on 16 vCPUs (AMD EPYC)."]}